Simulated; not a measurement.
{"formula": "MgAlF5", "space_group": "P2_12_12_1", "property": "effective masses", "method": {"name": "r²SCAN without spin–orbit coupling or phonons, as the bare bands' conductivity masses, averaged over each edge's carriers at 300 K", "program": "The DFT code and BoltzTraP2 26.3.1", "known_error": "We have no test on bands as narrow as its holes', whose masses depend strongly on the functional, and whose real carriers often hop as small polarons, while in our tests the electrons' masses of 12 semiconductors were 8% off HSE06's."}, "notes": ["A carrier's mass is the harmonic mean over directions.", "The distance to the next band is the least at one k-point, among the states within 0.1 eV of the edge.", "A density-of-states mass gives the effective density of states at 300 K, and can lie under the conductivity mass where a band isn't parabolic.", "The remaining notes are on the crystal's structure and ground state.", "The gap of a halide in r²SCAN is typically 25 to 35% too narrow, by our tests."], "caution": "The crystal's structure or ground state is in some doubt; see the notes after the results.", "values": {"electron_mass_mₑ": 0.54, "electron_masses_by_direction_mₑ": {"along b": 0.54, "along c": 0.54, "along a": 0.55}, "electron_density_of_states_mass_mₑ": 0.54, "effective_density_of_conduction_states_at_300_K_per_cm3": 1e+19, "conduction_bottom_at": "Γ", "distance_to_the_next_conduction_band_eV": 0.92, "hole_mass_mₑ": 16, "hole_masses_by_direction_mₑ": {"along a": 9.7, "along b": 23, "along c": 26}, "hole_density_of_states_mass_mₑ": 14, "effective_density_of_valence_states_at_300_K_per_cm3": 1.3e+21, "valence_top_at": "Γ", "distance_to_the_next_valence_band_eV": 0.0}, "structure": {"cell": {"a": 4.617, "b": 5.283, "c": 12.122}, "sites": [["Mg", "4a", 0.2298, 0.1564, 0.3848], ["Al", "4a", 0.2309, 0.8492, 0.6048], ["F", "4a", 0.0483, 0.8337, 0.4562], ["F", "4a", 0.0683, 0.5601, 0.6349], ["F", "4a", 0.0714, 0.5328, 0.8612], ["F", "4a", 0.1011, 0.1205, 0.2338], ["F", "4a", 0.102, 0.8644, 0.0487]], "relaxed_in": "r²SCAN", "starting_structure": "a guess, made by putting other elements into another crystal's structure, and relaxing or resizing it with learned potentials"}, "ground_state": {"method": "r²SCAN", "program": "dft", "energy_above_hull_meV_per_atom": 53, "magnetic_order": "none"}, "notes_on_the_results": {"notes": ["The remaining notes are on the crystal's structure and ground state.", "Another structure of this formula, one built by analogy in space group C2/c, lies 16 meV per atom below the crystal."]}, "run_times": {"this_property": ["r²SCAN single point with band energies, 6 runs (28 atoms, 32 k-points): from 22 s (bands at 46 k-points) to 1.9 min (bands at 146 k-points) on 16 vCPUs, summing to 4.3 min.", "r²SCAN single point with band energies (28 atoms, 32 k-points, bands at 1 k-point): 20 s on 4 vCPUs (Intel Xeon).", "BoltzTraP2, band interpolation and Boltzmann transport (28 atoms, 14 bands, 304 irreducible k-points): 17 s on 4 vCPUs (AMD EPYC).", "Together these used 71 vCPU-minutes."]}}